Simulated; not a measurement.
{"formula": "Fr3Ag2F6", "space_group": "I4/mmm", "property": "magnetocrystalline anisotropy and orbital moments", "method": {"name": "r²SCAN with spin–orbit coupling, by second variation with a local stand-in for r²SCAN's exchange–correlation kernel in the spins' response", "program": "dft", "known_error": "On 20 ferromagnetic metals in our tests, given their measured structures and orders, it had the measured easy direction for 15 and the anisotropy constant within a factor of two for 10, but another order can reverse its sign."}, "notes": ["These values belong to the calculated collinear order, which may well not be the real one, and another order would have others.", "The finest k-mesh has 960 points, with 258 empty bands and a smearing of 0.1 eV.", "In the calculated order, spins are opposed in half of the Ag–Ag pairs at 4.41 Å and in all at 4.82 Å. The real crystal's pattern can be another.", "An element's sites are numbered as they come in the structure.", "The remaining notes are on the crystal's structure and ground state.", "Nearly all the compounds of Fr from which the hull is built are copies of like elements' compounds, so a missing competing phase is likelier than usual.", "Without a U, r²SCAN can turn an insulating oxide or halide with moments into a metal.", "r²SCAN can give a metal moments that are too large, or that the real one lacks, and can choose the wrong order."], "caution": "The crystal's structure or ground state is in some doubt; see the notes after the results.", "values": {"anisotropy_constant_MJ_per_m3": null}, "structure": {"cell": {"a": 4.41, "c": 24.899}, "sites": [["Fr", "2a", 0, 0, 0], ["Fr", "4e", 0, 0, 0.1861], ["Ag", "4e", 0, 0, 0.4032], ["F", "4e", 0, 0, 0.3087], ["F", "8g", 0, 0.5, 0.0869]], "relaxed_in": "r²SCAN", "starting_structure": "a guess, made by putting other elements into another crystal's structure, with its cell estimated from like compounds, by learned potentials and a fit to DFT's volumes"}, "ground_state": {"method": "r²SCAN", "program": "dft", "energy_above_hull_meV_per_atom": 23, "magnetic_order": "antiferromagnetic", "kind_of_order_is_decided_in_this_method": false}, "notes_on_the_results": {"notes": ["None of the figures below is given as a value, since it is an oxide or a halide that comes out as a metal, which is often false and then spoils the anisotropy.", "Spin–orbit coupling is added to the collinear state by second variation. In r²SCAN the spin moments within atomic spheres are Ag ±0.13; F2 ±0.04 and 0.00 μB.", "The easiest direction comes out as a. Spins along b cost 0.057 meV per magnetic atom more, and along c, the hardest, 0.177. The barrier between the first two is K = 0.075 MJ/m³, to within about 0.014 from the k-points and their smearing. The order has less symmetry than the crystal, and this is for the domain whose spins are reversed by the shortest step along b and kept by that along a.", "Orbital moments within atomic spheres, in second variation, with the spins along a and then along b, and positive where parallel to the atom's spin: Ag 0.011 and 0.022; F2 0.000 and −0.003 μB.", "The remaining notes are on the crystal's structure and ground state.", "The magnetic order is undecided, since the lowest states are too close to rank with confidence."]}, "run_times": {"this_property": ["r²SCAN single point with force-theorem magnetic anisotropy, 2 runs (22 atoms, 120 k-points, spin-polarised): 3.7 min and 24 min (960-point k-mesh for the non-self-consistent bands) on 16 vCPUs (Intel Xeon).", "pymatgen, Ewald sums of magnetic dipoles: 1 s on 4 vCPUs (AMD EPYC).", "Together these used 7.3 vCPU-hours."]}}